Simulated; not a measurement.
{"material": "R-3m B₆P(10-11) on I4/mmm Cs₂HgO₂(001)", "family": "junctions of semiconductors and insulators", "design": {"substrate": "Cs2HgO2", "film": "B6P", "fit": 1}, "method": "One abrupt interface between two stoichiometric slabs in vacuum, at 0 K, with the film strained to the substrate. Indices are on the axes of each space group's standard setting. Each crystal was relaxed beforehand in r²SCAN+rVV10 in VASP. The learned potential PET-MAD ranked its faces and endings, and with D3 chose the arrangement, and but for magnetic metals and some other magnets set the film's thinning and inner displacements and each slab's far face, which DFT holds as they are. r²SCAN+rVV10 in our DFT code (PAW, 480 eV, dipole correction) relaxed up to 6 Å on each side of the interface, and the same atoms of each slab alone, for up to three pairs of endings. The values are those of the pair with the highest work of separation less the cost of its two cuts, which is the potential's less what the bare slabs gain in DFT. Band edges are those of the unstrained bulk crystals in HSE06, plus any spin–orbit shift from r²SCAN in VASP, lined up by the atoms' potentials in each slab's middle, and followed to the interface along any field there.", "check_against_measurements": {"summary": "The valence offsets were compared with published measurements on 103 pairs, whatever face was measured, and the conduction offsets on 40, many of them derived from measured gaps. They were 0.91 and 0.93 eV off (root mean square). Half of the valence offsets were within 0.38 eV, but 19 missed by over 1 eV, and the worst by 3.9 eV. Sorted afterwards, those with a face that is said to be made neutral by a partly filled plane, or with a warning of a field, did no better than predicting no change, and those with a gap of over 6 eV were about 1.2 eV off. The work and the dipole are unchecked. About a fifth of the library was added after this comparison: most of its magnets, ordered alloys and semimetals, every crystal of over 24 atoms, and those with Pr, Nd or a noble gas.", "properties": {"valence offset": {"bar": "missed, with a mean error in a change of 0.92 eV, against a bar of 0.35 and 1.76 for predicting no change", "least_change_taken_as_resolved": "0.95 eV"}, "conduction offset": {"bar": "missed, with a mean error in a change of 0.70 eV, against a bar of 0.35 and 1.42 for predicting no change", "least_change_taken_as_resolved": "0.95 eV"}}}, "known_limit": "Our DFT code often warns that a k-mesh, which is shifted off Γ, lacks the crystal's symmetry. For 107 bulk crystals with that warning, the HSE06 gaps were within 0.1 eV of VASP's. Its effect on the slabs is untested.", "warnings": ["Nothing tests how far the two crystals would react in time, or whether this interface could be grown. Other faces, endings or oxygen contents can give very different values."], "caution": "Some of these results are doubtful; see the notes after them.", "substrate": {"formula": "Cs2HgO2", "space_group": "I4/mmm", "lattice_lengths_A": [4.358, 4.358, 14.579], "face": "(001)", "cells_in_the_ending": 1, "outer_planes_before_relaxing": "Cs, O at 0.4 Å, Hg at 2.4 Å", "on_the_relaxed_bare_face": "each element's outermost atom lies at a depth of 0.0 Å for Cs, 0.5 Å for O and 2.4 Å for Hg", "hse06_gap_eV": 3.41, "r2scan_rvv10_gap_without_spin_orbit_coupling_eV": 2.44, "spin_orbit_coupling_included": true, "bare_ionisation_energy_eV": 3.5, "bare_electron_affinity_eV": 0.09}, "film": {"formula": "B6P", "space_group": "R-3m", "lattice_lengths_A": [5.972, 5.972, 11.814], "face": "(10-11)", "cells_in_the_ending": 1, "outer_planes_before_relaxing": "P, B₂ at 0.5 Å, B₂ at 1.0 Å, B₄ at 1.9 Å", "on_the_relaxed_bare_face": "each element's outermost atom lies at a depth of 0.0 Å for P and 0.8 Å for B", "note": "The lattice lengths are the unstrained crystal's, and the bare levels the strained film's.", "hse06_gap_eV": 3.2, "r2scan_rvv10_gap_without_spin_orbit_coupling_eV": 2.64, "spin_orbit_coupling_included": false, "bare_ionisation_energy_eV": 7.2, "bare_electron_affinity_eV": 4.0}, "fit": "3 cells of B₆P(10-11) on 4 of Cs₂HgO₂(001), with [10-1-2] along [010], in 76.0 Å² and 228 atoms; the film is strained by +1.4% and −2.7% in the plane and +0.5% along its normal", "values": {"valence_offset_eV": -1.43, "conduction_offset_eV": -1.64, "work_of_separation_J_per_m2": 0.28, "shortest_distance_across_A": 3.87, "interface_dipole_eV": 2.26, "alignment": "staggered (type II), with the lower conduction edge in B₆P and the higher valence edge in Cs₂HgO₂"}, "standard_errors": {"valence_offset_eV": 0.05, "conduction_offset_eV": 0.05, "interface_dipole_eV": 0.05}, "definitions": {"valence_offset_eV": "The film's valence edge less the substrate's.", "conduction_offset_eV": "The film's conduction edge less the substrate's.", "work_of_separation_J_per_m2": "The energy to part the interface into two relaxed slabs, with the film still strained.", "shortest_distance_across_A": "The shortest distance between an atom of the substrate and one of the film.", "interface_dipole_eV": "How far joining raises the film's levels against the substrate's, from where a common vacuum level puts them.", "standard_errors": "Rough allowances for tied endings, a field in a slab, charge in r²SCAN's bands or a semimetal's gap on the k-mesh. They aren't statistical, and leave out the method's own error."}, "search": ["the learned potential PET-MAD, with D3's dispersion, relaxed 32 placings, and has a work of separation of 0.35 J/m² for this one", "Cs₂HgO₂ ends, before relaxing and in one cell of its face, in Cs, O at 0.4 Å, Hg at 2.4 Å", "B₆P ends, before relaxing and in one cell of its face, in P, B₂ at 0.5 Å, B₂ at 1.0 Å, B₄ at 1.9 Å"], "other_endings": [], "bonding": "shortest distance across 3.87 Å (P–Cs, the film's atom first); contacts within 1.17 times their covalent radii and 0.7 Å of both atoms' shortest: P–Cs 7.9 per nm² at 3.87–4.03 Å", "structure": {"cell_A": [[-8.715, 0.0, 0.0], [-4.358, -8.715, 0.0], [0.0, 0.0, 56.0]], "symbols": "Cs O Hg O Cs Cs O Hg O Cs Cs O Hg O Cs Cs O Hg O Cs Cs O Hg O Cs Cs O Hg O Cs Cs O Hg O Cs Cs O Hg O Cs Cs O Hg O Cs Cs O Hg O Cs Cs O Hg O Cs Cs O Hg O Cs P B B B B B B B B B B B B P P B B B B B B B B B B B B P P B B B B B B B B B B B B P P B B B B B B B B B B B B P P B B B B B B B B B B B B P P B B B B B B B B B B B B P P B B B B B B B B B B B B P P B B B B B B B B B B B B P P B B B B B B B B B B B B P P B B B B B B B B B B B B P P B B B B B B B B B B B B P P B B B B B B B B B B B B P", "substrate_atoms": 60, "positions_from_the_learned_potential_A": [[-6.53, -2.17, 7.26], [-8.71, -8.71, 7.82], [-8.71, -4.35, 9.78], [-8.72, -4.36, 11.75], [-6.54, -2.18, 12.16], [-8.72, -4.36, 14.66], [-6.54, -2.18, 15.07], [-6.54, -2.18, 17.06], [-6.54, -2.18, 19.04], [-4.36, -0.0, 19.45], [-6.54, -2.18, 21.95], [-8.71, -8.71, 22.3], [-8.73, -4.36, 24.29], [-8.73, -4.38, 26.23], [-6.61, -2.15, 26.94], [-2.17, -2.17, 7.26], [-13.06, -8.71, 7.82], [-4.35, -4.35, 9.78], [-4.36, -4.36, 11.75], [-2.18, -2.18, 12.16], [-4.36, -4.36, 14.66], [-2.18, -2.18, 15.07], [-2.18, -2.18, 17.06], [-2.18, -2.18, 19.04], [-0.0, -0.0, 19.45], [-2.18, -2.18, 21.95], [-13.06, -8.71, 22.3], [-4.38, -4.36, 24.3], [-4.42, -4.37, 26.23], [-2.16, -2.21, 27.05], [-6.53, -6.53, 7.26], [-4.35, -4.35, 7.82], [-8.71, -8.71, 9.78], [-8.72, -8.72, 11.75], [-6.54, -6.54, 12.16], [-8.72, -8.72, 14.66], [-6.54, -6.54, 15.07], [-6.54, -6.54, 17.06], [-6.54, -6.54, 19.04], [-4.36, -4.36, 19.45], [-6.54, -6.54, 21.95], [-4.35, -4.35, 22.32], [-4.37, -0.02, 24.28], [-4.38, -0.05, 26.21], [-6.6, -6.61, 26.94], [-10.89, -6.53, 7.26], [-8.71, -4.35, 7.82], [-13.07, -8.71, 9.78], [-13.07, -8.72, 11.75], [-10.89, -6.54, 12.16], [-13.07, -8.72, 14.66], [-10.89, -6.54, 15.07], [-10.89, -6.54, 17.06], [-10.89, -6.54, 19.04], [-8.72, -4.36, 19.45], [-10.89, -6.54, 21.95], [-8.71, -4.35, 22.31], [-4.37, -8.7, 24.28], [-4.38, -8.69, 26.22], [-10.87, -6.53, 27.05], [-5.71, -1.46, 48.74], [-2.17, -1.46, 47.89], [-9.24, -1.46, 47.85], [-5.71, -8.71, 47.49], [-10.07, -2.92, 47.49], [-2.86, -2.42, 46.62], [-2.86, -0.5, 46.62], [-8.58, -0.53, 46.55], [-8.58, -2.39, 46.55], [-10.08, -2.84, 45.72], [-1.37, -0.07, 45.72], [-2.3, -1.46, 45.25], [-9.23, -1.46, 45.07], [-5.62, -1.46, 44.62], [-3.54, -1.46, 43.79], [-8.66, -1.46, 43.39], [-6.85, -1.46, 43.18], [-3.45, -2.99, 42.71], [-7.8, -8.64, 42.71], [-9.3, -2.39, 41.9], [-0.59, -0.54, 41.9], [-1.96, -3.44, 41.77], [-6.31, -8.19, 41.78], [-7.81, -8.64, 40.96], [-3.46, -2.99, 40.97], [-8.77, -1.46, 40.5], [-6.97, -1.46, 40.28], [-3.37, -1.46, 39.88], [-1.28, -1.46, 39.03], [-6.4, -1.46, 38.63], [-4.6, -1.46, 38.41], [-9.91, -2.99, 37.95], [-5.54, -8.64, 37.95], [-7.05, -8.2, 37.13], [-2.7, -3.44, 37.14], [-4.06, -0.53, 37.01], [-4.06, -2.38, 37.02], [-5.56, -8.64, 36.2], [-9.92, -2.99, 36.2], [-6.51, -1.46, 35.74], [-4.71, -1.46, 35.52], [-1.13, -1.45, 35.15], [-7.77, -1.47, 34.29], [-4.14, -1.49, 33.85], [-2.38, -1.39, 33.72], [-3.33, -0.06, 33.19], [-3.25, -2.84, 33.17], [-4.72, -2.49, 32.17], [-4.75, -0.67, 32.35], [-1.8, -0.32, 32.36], [-1.73, -2.32, 32.47], [-2.96, -2.9, 31.37], [-3.33, -0.0, 31.38], [-3.88, -1.53, 31.03], [-2.06, -1.37, 31.0], [-8.56, -1.43, 30.28], [-10.07, -4.37, 48.74], [-6.53, -4.36, 47.89], [-4.89, -4.36, 47.85], [-5.71, -2.9, 47.49], [-5.71, -5.83, 47.49], [-7.22, -5.33, 46.62], [-7.22, -3.4, 46.62], [-4.22, -3.43, 46.55], [-4.22, -5.29, 46.55], [-5.72, -5.75, 45.72], [-5.72, -2.98, 45.72], [-6.66, -4.36, 45.25], [-4.87, -4.36, 45.07], [-9.98, -4.36, 44.62], [-7.89, -4.36, 43.79], [-4.3, -4.37, 43.39], [-2.5, -4.36, 43.18], [-7.81, -5.9, 42.71], [-7.8, -2.83, 42.71], [-4.95, -5.29, 41.9], [-4.95, -3.44, 41.9], [-6.31, -6.34, 41.77], [-6.31, -2.38, 41.78], [-7.81, -2.83, 40.96], [-7.82, -5.89, 40.97], [-4.41, -4.36, 40.5], [-2.61, -4.36, 40.28], [-7.73, -4.36, 39.88], [-5.64, -4.36, 39.03], [-10.76, -4.37, 38.63], [-8.96, -4.36, 38.41], [-5.55, -5.9, 37.95], [-5.54, -2.83, 37.95], [-7.05, -2.39, 37.13], [-7.05, -6.35, 37.14], [-8.42, -3.44, 37.01], [-8.42, -5.29, 37.02], [-5.56, -2.83, 36.2], [-5.57, -5.89, 36.2], [-10.87, -4.36, 35.74], [-9.07, -4.36, 35.52], [-5.44, -4.36, 35.09], [-3.35, -4.36, 34.27], [-8.43, -4.36, 33.91], [-6.66, -4.36, 33.58], [-7.63, -2.97, 33.18], [-7.63, -5.75, 33.18], [-9.18, -5.3, 32.59], [-9.18, -3.43, 32.58], [-6.23, -3.42, 32.1], [-6.23, -5.31, 32.1], [-7.97, -5.81, 31.4], [-7.96, -2.92, 31.39], [-9.0, -4.37, 31.11], [-7.18, -4.36, 30.96], [-2.22, -4.36, 30.32], [-5.71, -7.27, 48.74], [-10.89, -7.27, 47.89], [-9.24, -7.27, 47.85], [-10.07, -5.81, 47.49], [-5.71, -0.02, 47.49], [-11.58, -8.23, 46.62], [-11.58, -6.31, 46.62], [-8.58, -6.34, 46.55], [-8.58, -8.2, 46.55], [-10.08, -8.65, 45.72], [-10.08, -5.88, 45.72], [-11.02, -7.27, 45.25], [-9.23, -7.27, 45.07], [-5.62, -7.27, 44.62], [-12.25, -7.27, 43.79], [-8.66, -7.27, 43.39], [-6.85, -7.27, 43.18], [-7.81, -0.09, 42.71], [-3.44, -5.74, 42.71], [-9.3, -8.2, 41.9], [-9.31, -6.35, 41.9], [-6.31, -0.53, 41.77], [-10.67, -5.29, 41.78], [-3.45, -5.73, 40.96], [-7.82, -0.08, 40.97], [-8.77, -7.27, 40.5], [-6.97, -7.27, 40.28], [-12.08, -7.27, 39.88], [-10.0, -7.27, 39.03], [-6.4, -7.27, 38.63], [-4.6, -7.27, 38.41], [-5.55, -0.09, 37.95], [-9.9, -5.74, 37.95], [-2.69, -5.29, 37.13], [-7.05, -0.54, 37.14], [-4.06, -6.34, 37.01], [-12.77, -8.19, 37.02], [-9.91, -5.73, 36.2], [-5.57, -0.08, 36.2], [-6.51, -7.27, 35.74], [-4.71, -7.27, 35.52], [-9.84, -7.27, 35.15], [-7.77, -7.26, 34.3], [-4.14, -7.23, 33.85], [-11.1, -7.34, 33.72], [-3.25, -5.89, 33.17], [-12.05, -8.67, 33.19], [-4.76, -8.05, 32.34], [-4.72, -6.24, 32.18], [-10.45, -6.41, 32.47], [-10.51, -8.4, 32.36], [-7.69, -0.01, 31.38], [-2.96, -5.83, 31.37], [-3.88, -7.2, 31.03], [-10.77, -7.36, 31.0], [-8.56, -7.3, 30.28]], "relaxed_positions_A": [[-6.53, -2.17, 7.26], [-8.71, -8.71, 7.82], [-8.71, -4.35, 9.78], [-8.72, -4.36, 11.75], [-6.54, -2.18, 12.16], [-8.72, -4.36, 14.66], [-6.54, -2.18, 15.07], [-6.54, -2.18, 17.06], [-6.54, -2.18, 19.04], [-4.36, 0.0, 19.45], [-6.54, -2.18, 21.95], [-8.71, -8.71, 22.35], [-8.71, -4.36, 24.32], [-8.72, -4.37, 26.27], [-6.58, -2.15, 26.93], [-2.17, -2.17, 7.26], [-13.06, -8.71, 7.82], [-4.35, -4.35, 9.78], [-4.36, -4.36, 11.75], [-2.18, -2.18, 12.16], [-4.36, -4.36, 14.66], [-2.18, -2.18, 15.07], [-2.18, -2.18, 17.06], [-2.18, -2.18, 19.04], [0.0, 0.0, 19.45], [-2.18, -2.18, 21.95], [-13.07, -8.71, 22.35], [-4.37, -4.36, 24.34], [-4.39, -4.37, 26.29], [-2.16, -2.21, 26.99], [-6.53, -6.53, 7.26], [-4.35, -4.35, 7.82], [-8.71, -8.71, 9.78], [-8.72, -8.72, 11.75], [-6.54, -6.54, 12.16], [-8.72, -8.72, 14.66], [-6.54, -6.54, 15.07], [-6.54, -6.54, 17.06], [-6.54, -6.54, 19.04], [-4.36, -4.36, 19.45], [-6.54, -6.54, 21.95], [-4.36, -4.36, 22.37], [-4.36, -0.02, 24.32], [-4.37, -0.03, 26.27], [-6.58, -6.58, 26.93], [-10.89, -6.53, 7.26], [-8.71, -4.35, 7.82], [-13.07, -8.71, 9.78], [-13.07, -8.72, 11.75], [-10.89, -6.54, 12.16], [-13.07, -8.72, 14.66], [-10.89, -6.54, 15.07], [-10.89, -6.54, 17.06], [-10.89, -6.54, 19.04], [-8.72, -4.36, 19.45], [-10.89, -6.54, 21.95], [-8.71, -4.36, 22.35], [-4.36, -8.71, 24.32], [-4.37, -8.71, 26.27], [-10.87, -6.52, 27.0], [-5.72, -1.46, 48.71], [-2.18, -1.46, 47.87], [-9.25, -1.46, 47.83], [-5.72, -8.71, 47.46], [-10.08, -2.92, 47.46], [-2.87, -2.42, 46.59], [-2.87, -0.5, 46.59], [-8.59, -0.53, 46.52], [-8.59, -2.39, 46.52], [-10.09, -2.84, 45.69], [-1.38, -0.08, 45.69], [-2.31, -1.46, 45.23], [-9.24, -1.46, 45.04], [-5.63, -1.46, 44.6], [-3.55, -1.46, 43.76], [-8.67, -1.46, 43.36], [-6.86, -1.46, 43.15], [-3.46, -3.0, 42.68], [-7.81, -8.64, 42.68], [-9.31, -2.39, 41.87], [-0.6, -0.54, 41.87], [-1.97, -3.44, 41.75], [-6.32, -8.19, 41.75], [-7.82, -8.64, 40.94], [-3.47, -2.99, 40.94], [-8.78, -1.46, 40.47], [-6.98, -1.46, 40.25], [-3.38, -1.46, 39.85], [-1.29, -1.46, 39.0], [-6.41, -1.46, 38.6], [-4.61, -1.46, 38.39], [-9.92, -3.0, 37.92], [-5.55, -8.64, 37.92], [-7.06, -8.2, 37.11], [-2.71, -3.44, 37.11], [-4.07, -0.54, 36.98], [-4.07, -2.38, 36.99], [-5.57, -8.64, 36.17], [-9.94, -2.99, 36.18], [-6.52, -1.46, 35.71], [-4.72, -1.46, 35.49], [-1.13, -1.45, 35.11], [-7.78, -1.47, 34.26], [-4.13, -1.49, 33.83], [-2.39, -1.4, 33.69], [-3.33, -0.06, 33.16], [-3.25, -2.85, 33.14], [-4.72, -2.48, 32.17], [-4.77, -0.67, 32.33], [-1.81, -0.34, 32.32], [-1.73, -2.33, 32.42], [-2.97, -2.91, 31.32], [-3.34, 0.02, 31.34], [-3.86, -1.51, 31.02], [-2.03, -1.37, 30.95], [-8.54, -1.43, 30.18], [-10.08, -4.37, 48.71], [-6.54, -4.36, 47.87], [-4.9, -4.36, 47.83], [-5.72, -2.9, 47.46], [-5.72, -5.83, 47.46], [-7.23, -5.33, 46.59], [-7.23, -3.4, 46.59], [-4.23, -3.44, 46.52], [-4.23, -5.29, 46.52], [-5.73, -5.75, 45.69], [-5.73, -2.98, 45.69], [-6.67, -4.36, 45.23], [-4.88, -4.36, 45.04], [-9.99, -4.36, 44.6], [-7.9, -4.37, 43.76], [-4.31, -4.37, 43.36], [-2.51, -4.36, 43.15], [-7.82, -5.9, 42.68], [-7.81, -2.83, 42.68], [-4.96, -5.29, 41.87], [-4.96, -3.44, 41.87], [-6.32, -6.35, 41.75], [-6.32, -2.38, 41.75], [-7.82, -2.83, 40.94], [-7.83, -5.89, 40.94], [-4.42, -4.36, 40.47], [-2.62, -4.36, 40.25], [-7.74, -4.37, 39.85], [-5.65, -4.37, 39.0], [-10.77, -4.37, 38.6], [-8.97, -4.36, 38.39], [-5.56, -5.9, 37.92], [-5.55, -2.83, 37.92], [-7.06, -2.39, 37.11], [-7.06, -6.35, 37.11], [-8.43, -3.44, 36.98], [-8.43, -5.29, 36.99], [-5.57, -2.83, 36.17], [-5.58, -5.89, 36.18], [-10.88, -4.36, 35.71], [-9.08, -4.36, 35.49], [-5.45, -4.36, 35.06], [-3.36, -4.36, 34.24], [-8.43, -4.36, 33.88], [-6.66, -4.36, 33.55], [-7.63, -2.97, 33.14], [-7.63, -5.76, 33.14], [-9.18, -5.29, 32.53], [-9.18, -3.44, 32.53], [-6.23, -3.42, 32.07], [-6.23, -5.31, 32.07], [-7.97, -5.82, 31.34], [-7.97, -2.91, 31.34], [-9.01, -4.36, 31.06], [-7.21, -4.36, 30.94], [-2.24, -4.36, 30.22], [-5.72, -7.27, 48.71], [-10.9, -7.27, 47.87], [-9.25, -7.27, 47.83], [-10.08, -5.81, 47.46], [-5.72, -0.02, 47.46], [-11.59, -8.23, 46.59], [-11.59, -6.31, 46.59], [-8.59, -6.34, 46.52], [-8.59, -8.2, 46.52], [-10.09, -8.65, 45.69], [-10.09, -5.89, 45.69], [-11.03, -7.27, 45.23], [-9.24, -7.27, 45.04], [-5.63, -7.27, 44.6], [-12.26, -7.27, 43.76], [-8.67, -7.27, 43.36], [-6.86, -7.27, 43.15], [-7.82, -0.09, 42.68], [-3.45, -5.74, 42.68], [-9.31, -8.2, 41.87], [-9.32, -6.35, 41.87], [-6.32, -0.54, 41.75], [-10.68, -5.29, 41.75], [-3.46, -5.73, 40.94], [-7.83, -0.08, 40.94], [-8.78, -7.27, 40.47], [-6.98, -7.27, 40.25], [-12.09, -7.27, 39.85], [-10.01, -7.27, 39.0], [-6.41, -7.27, 38.6], [-4.61, -7.27, 38.39], [-5.56, -0.09, 37.92], [-9.91, -5.74, 37.92], [-2.7, -5.29, 37.11], [-7.06, -0.54, 37.11], [-4.07, -6.35, 36.98], [-12.78, -8.19, 36.99], [-9.92, -5.73, 36.17], [-5.58, -0.08, 36.18], [-6.52, -7.27, 35.71], [-4.72, -7.27, 35.49], [-9.85, -7.27, 35.11], [-7.78, -7.26, 34.26], [-4.13, -7.23, 33.83], [-11.1, -7.33, 33.69], [-3.25, -5.88, 33.14], [-12.05, -8.67, 33.16], [-4.77, -8.06, 32.33], [-4.72, -6.25, 32.17], [-10.45, -6.4, 32.42], [-10.52, -8.39, 32.32], [-7.7, -0.03, 31.35], [-2.97, -5.82, 31.32], [-3.86, -7.21, 31.02], [-10.75, -7.36, 30.95], [-8.54, -7.29, 30.18]], "largest_force_eV_per_A": 0.047}, "notes_on_the_results": {"warnings": ["The slab of B₆P carries a field, by which its levels are put 0.34 eV lower at the interface than in its middle. The values are less sure for that.", "Alone, the slab of B₆P has states deep in its gap, as a face that isn't fully reconstructed does. Its bare levels, the dipole and the work may therefore be far from a real surface's, and so may the line-up where the crystals hardly bond.", "The joined cell has next to no gap in r²SCAN, so the offsets depend on how the states there are filled."]}, "run_times": ["structure search with the learned potential PET-MAD and D3 (228 atoms): 585 s on 16 vCPUs (AMD EPYC).", "r²SCAN+rVV10 potentials and edges of a bulk crystal in our DFT code, 2 runs (5 to 14 atoms): 3 to 7 s each on 16 vCPUs (AMD EPYC).", "HSE06 band edges of a bulk crystal in our DFT code, 2 runs (5 to 14 atoms): 8 to 11 s each on 16 vCPUs (AMD EPYC).", "r²SCAN+rVV10 relaxation of a slab in our DFT code, 3 runs (60 to 228 atoms): 51 to 421 s each on 16 vCPUs (Intel Xeon).", "r²SCAN+rVV10 single point of a slab in our DFT code, 3 runs (60 to 228 atoms): 111 to 617 s each on 16 vCPUs (Intel Xeon)."]}